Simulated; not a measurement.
{"property": "cleavage", "host": "GaN", "host_structure": "wurtzite", "plane": "(1 1 -2 2)", "series": ["The cleavage of wurtzite GaN", "The cleavage of wurtzite crystals on (1 1 -2 2)"], "definition": "The work of separation is the energy to part the crystal at a cut, per unit area, and so is the sum of the two new faces' energies. The rigid one moves the two sides apart with no atom relaxed, and the traction is its slope with the opening. The cut is the one with the lowest relaxed work that was found in the plane's own cell, and the lowest work also counts any wider cell that was searched. Griffith's toughness is the stress intensity at which a sharp mode-I crack on this plane releases the lowest work, by anisotropic elasticity in plane strain. It is given as a range over the directions of the crack's front. It leaves out lattice trapping and plastic flow, so a ductile metal's real toughness is far higher. The z axis is the plane's normal, so a slab's upper face is (1 1 -2 2).", "method": "r²SCAN in VASP 6.6.1 (a patched build), on 56 atoms that are 19.0 Å thick, in a cell of 5.52 × 6.09 Å, with about 12.5 Å of vacuum once they're apart. The learned potential PET-MAD ranked 9 cuts of the plane's own cell, and searched the lowest for other forms, in 186 relaxations from shakes and bursts of heat. No wider cell was searched. r²SCAN then relaxed the starts that are listed, and every value and structure here is DFT's. No atom was added or removed, and a reconstruction of a longer period would be missed. Forms in which N or O pairs as in a molecule were left out, where there was any other. Proposed forms in which a layer peels off were left out, since in a metastable crystal they begin another phase. So were clean faces on which the search's heat or hard shakes had put an atom on another element's site, or sunk one metal below another, which takes diffusion. The slab's middle, with 12 of its atoms, was held as in the crystal. The rest was relaxed on 16 k-points, and the energy is on 36 k-points, with Gaussian smearing of 0.1 eV and, where its faces differ, a dipole correction. A relaxation had that only if the slab has a gap and its two vacuum levels differ by over 1 eV. The closed cell has the same points in the plane, and its cut was opened by lengthening its third vector, with fewer points along that as it opens. All values are from plane waves to 600 eV and the PAW datasets Ga_h and N_GW_new. Stresses were corrected for the basis's Pulay stress. Moments, parallel on each face, were tried on the atoms that lose bonds, in the rigid cut and in any low slab with a gap under 0.6 eV. A magnetic state is given if it's over 4 meV lower, so where moments are just setting in, a traction can be too high by a few per cent of the peak. PBEsol and r²SCAN+rVV10 repeated the key energies, and the traction at r²SCAN's peak, as single points on its structures, strained to their own lattices, but for r²SCAN+rVV10, which is on r²SCAN's. The other functionals had the starting moments of r²SCAN's magnetic states, and tried no others. Bader's charges are from critic2. Neighbours are listed out to 2.38 Å, or to 1.22 times the nearest one's distance if that is more, and gaps are those on the k-mesh. There is no spin–orbit coupling, zero-point motion or temperature.", "known_errors": "On the cases calculated so far, the main method missed its check against published measurements, most of them taken from abstracts or at second hand: Griffith's toughness was off by 31% (0.18 MPa√m) at the median of 37 measured planes of brittle crystals, and too low in 25, and the order was right in 92% of the pairs whose measurements differ by over 30%. The plane of lowest toughness was one that is seen to cleave most readily in 36 of 47 crystals. In a sample of planes, a finer k-mesh or a thicker slab moved the work by under 1%, but by 3% where a face reconstructs deeply. Single points in a second code, our DFT code, on the same structures gave most works within 2%, and all within about 4%. With dispersion a slab still attracts its images: twice the vacuum raised such functionals' works by up to 0.013 J/m², which is 3% of a layered crystal's. A harder search of the wider cells was then added wherever a wider form competes, except in metallic elements, but such a plane may have a still lower one. The traction is that of the cut of the lowest rigid work, and on the learned potential another cut's peak is over 10% lower in 4% of planes.", "doubts": ["Some of these results are doubtful; see the notes after them."], "rigid_work_of_separation_J_per_m2": {"r2SCAN": 6.91, "PBEsol": 6.82, "r2SCAN+rVV10": 7.37}, "relaxed_work_of_separation_J_per_m2": {"r2SCAN": 6.19, "PBEsol": 5.98, "r2SCAN+rVV10": 6.63, "HSE06": null}, "agreement_on_the_lowest_work": "The methods span 0.65 J/m², or 10% of their mean size.", "peak_traction_GPa": {"r2SCAN": 49.9, "PBEsol": 47.6, "r2SCAN+rVV10": 50.8}, "agreement_on_the_traction": "The methods span 3.2 GPa, or 6% of their mean size.", "opening_at_the_peak_r2SCAN_ang": 0.6, "Griffith_toughness_r2SCAN_MPa_sqrt_m": [1.35, 1.38], "stiffness_along_the_normal_r2SCAN_GPa": 333, "cut": {"bonds_broken_in_the_cell": "4 Ga–N of 1.95 Å, 2 Ga–N of 1.96 Å", "outermost_atoms": "1 Ga on the upper face and 1 N on the lower", "shape": "the sides interlock by 0.34 Å", "bonds_broken_per_nm2": 17.8, "rigid_work_per_broken_bond_r2SCAN_eV": 2.42}, "perfect_crystal_r2SCAN": {"space_group": "P6_3mc (186)", "conventional_cell_to_which_the_indices_refer": {"a_ang": 3.187, "c_ang": 5.192, "gamma": 120.0}, "gap_eV": 2.31, "atoms": [{"element": "N", "neighbours_ang": "4 Ga at 1.950", "bader_charge_e": -1.63}, {"element": "Ga", "neighbours_ang": "4 N at 1.950", "bader_charge_e": 1.63}]}, "rigid_opening_r2SCAN": {"columns": ["opening_ang", "energy_J_per_m2", "traction_GPa", "gap_eV", "largest_moment_muB"], "rows": ["0 | 0.0 | 0.04 | 2.31 | –", "0.15 | 0.19 | 24.1 | 2.23 | –", "0.3 | 0.67 | 38.7 | 2.08 | –", "0.45 | 1.319 | 46.9 | 1.86 | –", "0.6 | 2.046 | 49.9 | 1.61 | –", "0.64 | 2.245 | 49.7 | 1.54 | –", "0.8 | 3.031 | 48.3 | 1.26 | –", "1.05 | 4.154 | 41.2 | 0.83 | –", "1.4 | 5.386 | 29.5 | 0.24 | –", "1.9 | 6.348 | 9.66 | 0.0 | 0.68", "2.6 | 6.721 | 2.77 | 0.0 | 0.67", "3.6 | 6.864 | 0.7 | 0.04 | 0.66", "apart | 6.914 | – | 0.07 | 0.66"]}, "starts_on_the_coarser_mesh_r2SCAN": [{"start": "the rigid cut", "cut": {"bonds_broken_in_the_cell": "5 Ga–N of 1.95 Å, 3 Ga–N of 1.96 Å", "outermost_atoms": "2 Ga on the upper face and 1 N on the lower", "shape": "the sides interlock by 0.34 Å"}, "work_J_per_m2": 6.34, "ended": "with N or O paired as in a molecule, and so was left out"}, {"start": "the potential's lowest", "cut": {"bonds_broken_in_the_cell": "4 Ga–N of 1.95 Å, 2 Ga–N of 1.96 Å", "outermost_atoms": "2 Ga on the upper face and 2 N on the lower", "gap_between_its_atomic_planes_ang": 1.02}, "work_J_per_m2": 6.09, "ended": "with N or O paired as in a molecule, and so was left out"}, {"start": "the rigid cut", "cut": {"bonds_broken_in_the_cell": "4 Ga–N of 1.95 Å, 2 Ga–N of 1.96 Å", "outermost_atoms": "2 Ga on the upper face and 2 N on the lower", "gap_between_its_atomic_planes_ang": 1.02}, "work_J_per_m2": 6.77}, {"start": "the rigid cut", "work_J_per_m2": 6.44}, {"start": "the potential's lowest", "work_J_per_m2": 6.36}, {"start": "a trial of moments", "cut": {"bonds_broken_in_the_cell": "4 Ga–N of 1.95 Å, 2 Ga–N of 1.96 Å", "outermost_atoms": "2 Ga on the upper face and 2 N on the lower", "gap_between_its_atomic_planes_ang": 1.02}, "work_J_per_m2": 6.57}, {"start": "a trial of moments", "work_J_per_m2": 6.2}, {"start": "a trial of moments", "work_J_per_m2": 6.19, "ended": "as the one given"}, {"start": "a shake of the best", "work_J_per_m2": 6.19}], "relaxed_slab_r2SCAN": {"slab_gap_eV": 0.0, "work_function_eV": {"upper_face": 4.77, "lower_face": 5.27}, "moment_muB_per_cell": 2.0, "outermost_atoms_of_the_upper_face": [{"element": "N", "depth_ang": 0.0, "moved_outwards_ang": 0.0, "moved_sideways_ang": 0.21, "neighbours_ang": "1 Ga at 1.831, 1 Ga at 1.922, 1 Ga at 1.988", "bader_charge_e": -1.46, "moment_muB": 0.06}, {"element": "Ga", "depth_ang": 0.28, "moved_outwards_ang": -0.61, "moved_sideways_ang": 0.83, "neighbours_ang": "1 N at 1.831, 1 N at 1.895, 1 N at 2.036", "bader_charge_e": 1.44, "moment_muB": 0.0}, {"element": "Ga", "depth_ang": 0.94, "moved_outwards_ang": 0.09, "moved_sideways_ang": 0.07, "neighbours_ang": "1 N at 1.922, 1 N at 1.962, 1 N at 1.992", "bader_charge_e": 1.26, "moment_muB": 0.04}, {"element": "Ga", "depth_ang": 1.0, "moved_outwards_ang": 0.03, "moved_sideways_ang": 0.33, "neighbours_ang": "1 N at 1.964, 1 N at 1.988, 1 N at 2.036", "bader_charge_e": 1.14, "moment_muB": 0.06}, {"element": "N", "depth_ang": 1.32, "moved_outwards_ang": 0.04, "moved_sideways_ang": 0.21, "neighbours_ang": "1 Ga at 1.972, 1 Ga at 2.002, 2 Ga at 2.036", "bader_charge_e": -1.61, "moment_muB": 0.04}], "outermost_atoms_of_the_lower_face": [{"element": "N", "depth_ang": 0.0, "moved_outwards_ang": -0.33, "moved_sideways_ang": 0.91, "neighbours_ang": "1 Ga at 1.869, 1 Ga at 1.948, 1 Ga at 2.225", "bader_charge_e": -1.18, "moment_muB": 0.53}, {"element": "Ga", "depth_ang": 0.25, "moved_outwards_ang": -0.24, "moved_sideways_ang": 0.14, "neighbours_ang": "1 N at 1.835, 2 N at 1.873", "bader_charge_e": 1.48, "moment_muB": -0.01}, {"element": "N", "depth_ang": 0.99, "moved_outwards_ang": 0.04, "moved_sideways_ang": 0.14, "neighbours_ang": "1 Ga at 1.835, 1 Ga at 1.890, 1 Ga at 1.930", "bader_charge_e": -1.43, "moment_muB": 0.18}, {"element": "N", "depth_ang": 1.1, "moved_outwards_ang": -0.07, "moved_sideways_ang": 0.12, "neighbours_ang": "1 Ga at 1.876, 2 Ga at 1.904", "bader_charge_e": -1.39, "moment_muB": 0.3}, {"element": "Ga", "depth_ang": 1.33, "moved_outwards_ang": 0.04, "moved_sideways_ang": 0.11, "neighbours_ang": "1 N at 1.890, 1 N at 1.948, 1 N at 1.981, 1 N at 1.991", "bader_charge_e": 1.61, "moment_muB": -0.01}], "structure": {"cell_ang": [[5.521, 0.0, 0.0], [0.0, 6.092, 0.0], [0.0, 0.0, 31.8]], "atoms_ang": ["N -1.752 2.577 6.576", "N -3.753 3.980 7.680", "Ga 3.617 -1.797 7.982", "Ga -3.586 2.317 6.827", "N 0.933 0.970 7.568", "N -0.888 3.071 9.091", "Ga 6.451 -2.474 9.356", "Ga -0.858 1.471 7.906", "N 3.733 -0.011 8.835", "N 1.860 2.188 10.336", "Ga 9.191 -3.336 10.713", "Ga 1.856 0.529 9.204", "N 6.467 -0.788 10.331", "N 4.602 1.360 11.689", "Ga 11.966 -4.180 12.005", "Ga 4.609 -0.281 10.601", "N 9.204 -1.638 11.683", "N 7.362 0.551 13.062", "Ga 14.725 -5.007 13.373", "Ga 7.365 -1.102 12.021", "N 11.965 -2.500 13.037", "N 10.121 -0.290 14.399", "Ga 17.482 -5.836 14.734", "Ga 10.125 -1.949 13.368", "N 14.722 -3.336 14.399", "N 12.882 -1.123 15.757", "Ga 20.243 -6.670 16.092", "Ga 12.882 -2.790 14.734", "N 17.482 -4.170 15.757", "N 15.642 -1.957 17.115", "Ga 23.003 -7.504 17.450", "Ga 15.642 -3.624 16.092", "N 20.243 -5.003 17.115", "N 18.404 -2.796 18.482", "Ga 25.762 -8.336 18.810", "Ga 18.402 -4.457 17.450", "N 23.001 -5.830 18.476", "N 21.159 -3.638 19.829", "Ga 28.516 -9.190 20.156", "Ga 21.158 -5.298 18.797", "N 25.753 -6.661 19.852", "N 23.907 -4.452 21.255", "Ga 31.295 -10.049 21.514", "Ga 23.910 -6.098 20.166", "N 28.501 -7.495 21.125", "N 26.723 -5.293 22.591", "Ga 34.067 -10.748 23.017", "Ga 26.693 -6.956 21.540", "N 31.264 -8.375 22.499", "N 29.489 -6.139 23.916", "Ga 36.858 -11.720 24.332", "Ga 29.469 -7.814 22.728", "N 33.969 -8.979 23.950", "N 32.079 -7.134 25.268", "Ga 39.406 -13.320 24.986", "Ga 31.963 -8.849 24.272"]}}, "notes_on_the_results": {"doubts": ["HSE06 gave no result. Our computing time ended before its runs did.", "The cut's two faces differ, and charge or a field can pass between them through so thin a slab. The work may then depend on its thickness. The rigid cut has no gap, as is usual for a polar cut, whose work may be much lower with a stepped cut in a larger cell than was searched."]}, "run_times": ["r²SCAN relaxation of the crystal, in VASP (4 atoms): 266 s on 16 vCPUs (AMD EPYC).", "a search of cuts and their faces on the learned potential PET-MAD, 2 runs (56 atoms): 751 to 943 s each on 16 vCPUs (AMD EPYC, Intel Xeon).", "r²SCAN relaxation of a slab, in VASP, 15 runs (56 atoms): 4,517 to 32,726 s each on 32 vCPUs (AMD EPYC, Intel Xeon).", "r²SCAN trial of moments, in VASP (56 atoms): 6,003 s on 32 vCPUs (AMD EPYC).", "r²SCAN relaxation of a slab, from a shake, in VASP (56 atoms): 11,319 s on 32 vCPUs (Intel Xeon).", "r²SCAN single point of a slab, in VASP, 6 runs (56 atoms): 1,631 to 18,213 s each on 32 vCPUs (AMD EPYC, Intel Xeon).", "r²SCAN single point of the closed cell, in VASP, 2 runs (56 atoms): 387 to 1,777 s each on 32 vCPUs (AMD EPYC, Intel Xeon).", "r²SCAN single point of a partly opened cut, in VASP, 11 runs (56 atoms): 2,660 to 13,936 s each on 32 vCPUs (AMD EPYC, Intel Xeon).", "PBEsol relaxation of the crystal, in VASP (4 atoms): 34 s on 16 vCPUs (AMD EPYC).", "PBEsol single point of the closed cell, in VASP (56 atoms): 1,305 s on 32 vCPUs (AMD EPYC).", "PBEsol single point of a slab, in VASP, 2 runs (56 atoms): 3,456 to 6,502 s each on 32 vCPUs (AMD EPYC, Intel Xeon).", "PBEsol single point of a partly opened cut, in VASP (56 atoms): 1,586 s on 32 vCPUs (Intel Xeon).", "r²SCAN+rVV10 single point of the closed cell, in VASP (56 atoms): 1,325 s on 32 vCPUs (Intel Xeon).", "r²SCAN+rVV10 single point of a slab, in VASP, 2 runs (56 atoms): 4,685 to 8,076 s each on 32 vCPUs (AMD EPYC, Intel Xeon).", "r²SCAN+rVV10 single point of a partly opened cut, in VASP (56 atoms): 3,122 s on 32 vCPUs (Intel Xeon).", "HSE06 single point of the closed cell, in VASP (56 atoms): 13,627 s on 32 vCPUs (Intel Xeon).", "a single point, in VASP, with no result as it passed its time limit: 36,004 s on 32 vCPUs (AMD EPYC).", "r²SCAN phonons and stiffness of the unstrained crystal, in VASP (32 atoms): 2,977 s on 32 vCPUs (AMD EPYC)."]}